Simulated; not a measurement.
{"material": "I4/mmm MoSi₂(110) on I4/mmm BaO₂(001)", "family": "metals on semiconductors and insulators", "design": {"substrate": "BaO2", "film": "MoSi2", "fit": 1}, "method": "One abrupt interface between two stoichiometric slabs in vacuum, at 0 K, with the film strained to the substrate. Indices are on the axes of each space group's standard setting. Each crystal was relaxed beforehand in r²SCAN+rVV10 in VASP. The learned potential PET-MAD ranked its faces and endings, and with D3 chose the arrangement, and but for magnetic metals and some other magnets set the film's thinning and inner displacements and each slab's far face, which DFT holds as they are. r²SCAN+rVV10 in our DFT code (PAW, 480 eV, dipole correction) relaxed up to 6 Å on each side of the interface, and the same atoms of each slab alone, for up to three pairs of endings. The values are those of the pair with the highest work of separation less the cost of its two cuts, which is the potential's less what the bare slabs gain in DFT. Band edges are those of the unstrained bulk crystals in HSE06, plus any spin–orbit shift from r²SCAN in VASP, lined up by the atoms' potentials in each slab's middle, and followed to the interface along any field there.", "check_against_measurements": {"summary": "The barriers were compared with published measurements on 249 pairs, whatever face was measured and with a pair's two barriers related by its measured gap, and were 0.45 eV off for electrons and 0.53 for holes (root mean square), with the largest misses on wide gaps. Their differences between two substrates under one metal beat predicting none, though for electrons only narrowly without the gaps of over 5 eV, but those between two metals on one substrate didn't: they were 0.44 eV off against 0.38, though 70% of those measured at 0.2 eV or more had the right sign. The works were compared with those of 62 pairs, mostly from liquid drops on ceramics or glass and then raised by 28% (the median by which the solid metals' calculated surface energies exceed their liquids' measured surface tensions), and were 0.76 J/m² too high on average, most of all on nitrides, SiC and diamond, and their differences were worse than predicting none (1.04 against 0.54 J/m²). The dipole is unchecked. Where two metals' barriers were calculated to differ by 0.65 eV or more, the measured difference was typically a third of that, so a ranking of metals is the calculation's, and may not hold in real contacts. The 25 electron barriers that were calculated at 0.6 eV or less, with 1.5 eV or more for holes, were 0.5 eV too low on average. About a fifth of the library was added after this comparison: most of its magnets, ordered alloys and semimetals, every crystal of over 24 atoms, and those with Pr, Nd or a noble gas. Eleven electron barriers with those metals, seven of them Cr's, were then 0.77 eV off, or 0.43 without Cr on BN, which was 2.2 eV too low. Three more were stopped unfinished.", "properties": {"electron barrier": {"bar": "missed, with an error in a change of substrate of 0.63 eV, against a bar of 0.40 and 1.31 for predicting no change", "least_change_taken_as_resolved": "0.65 eV"}, "hole barrier": {"bar": "missed, with an error in a change of substrate of 0.80 eV, against a bar of 0.40 and 1.71 for predicting no change", "least_change_taken_as_resolved": "0.8 eV"}}, "failed": {"a barrier's change between two metals on one substrate": "an error of 0.44 eV, against a bar of 0.40 and 0.38 for predicting no change", "work of separation": "an error in a change of 1.04 J/m², against a bar of 0.45 and 0.54 for predicting no change"}}, "known_limit": "Against measurements of liquid metals on crystals with a gap, this method's works of separation did worse than predicting no change. They are those of ideal, clean faces, and can be many times the measured ones, above all on diamond, SiC and nitrides. Our DFT code often warns that a k-mesh, which is shifted off Γ, lacks the crystal's symmetry. For 107 bulk crystals with that warning, the HSE06 gaps were within 0.1 eV of VASP's. Its effect on the slabs is untested.", "warnings": ["Nothing tests how far the two crystals would react in time, or whether this interface could be grown. Other faces, endings or oxygen contents can give very different values."], "caution": "Some of these results are doubtful; see the notes after them.", "substrate": {"formula": "BaO2", "space_group": "I4/mmm", "lattice_lengths_A": [3.79, 3.79, 6.813], "face": "(001)", "cells_in_the_ending": 1, "outer_planes_before_relaxing": "O, Ba at 0.7 Å, O at 1.5 Å", "on_the_relaxed_bare_face": "each element's outermost atom lies at a depth of 0.0 Å for O and 0.8 Å for Ba", "hse06_gap_eV": 3.86, "r2scan_rvv10_gap_without_spin_orbit_coupling_eV": 2.68, "spin_orbit_coupling_included": true, "bare_ionisation_energy_eV": 5.54, "bare_electron_affinity_eV": 1.68}, "film": {"formula": "MoSi2", "space_group": "I4/mmm", "lattice_lengths_A": [3.198, 3.198, 7.817], "face": "(110)", "cells_in_the_ending": 1, "outer_planes_before_relaxing": "MoSi₂, MoSi₂ at 2.3 Å", "on_the_relaxed_bare_face": "each element's outermost atom lies at a depth of 0.0 Å for Si and 0.1 Å for Mo", "note": "The lattice lengths are the unstrained crystal's, and the bare levels the strained film's.", "bare_work_function_eV": 4.15}, "fit": "5 cells of MoSi₂(110) on 6 of BaO₂(001), with [001] along [100], in 86.2 Å² and 198 atoms; the film is strained by +0.6% and −3.0% in the plane and +0.5% along its normal", "values": {"electron_barrier_eV": 1.31, "hole_barrier_eV": 2.55, "work_of_separation_J_per_m2": 1.19, "shortest_distance_across_A": 1.86, "interface_dipole_eV": 1.16}, "standard_errors": {}, "definitions": {"electron_barrier_eV": "The substrate's conduction edge less the Fermi level.", "hole_barrier_eV": "The Fermi level less the substrate's valence edge.", "work_of_separation_J_per_m2": "The energy to part the interface into two relaxed slabs, with the film still strained.", "shortest_distance_across_A": "The shortest distance between an atom of the substrate and one of the film.", "interface_dipole_eV": "How far joining raises the film's levels against the substrate's, from where a common vacuum level puts them."}, "search": ["the learned potential PET-MAD, with D3's dispersion, relaxed 32 placings, and has a work of separation of 1.40 J/m² for this one", "BaO₂ ends, before relaxing and in one cell of its face, in O, Ba at 0.7 Å, O at 1.5 Å", "MoSi₂ ends, before relaxing and in one cell of its face, in MoSi₂, MoSi₂ at 2.3 Å"], "other_endings": [], "bonding": "shortest distance across 1.86 Å (Si–O, the film's atom first); contacts within 1.17 times their covalent radii and 0.7 Å of both atoms' shortest: Si–O 2.3 per nm² at 1.86 Å, Mo–O 3.5 per nm² at 2.08–2.51 Å, Si–Ba 8.1 per nm² at 3.45–3.71 Å", "structure": {"cell_A": [[-7.581, 0.0, 0.0], [-3.79, -11.371, 0.0], [0.0, 0.0, 46.08]], "symbols": "O Ba O O Ba O O Ba O O Ba O O Ba O O Ba O O Ba O O Ba O O Ba O O Ba O O Ba O O Ba O O Ba O O Ba O O Ba O O Ba O O Ba O O Ba O O Ba O O Ba O O Ba O O Ba O O Ba O O Ba O O Ba O O Ba O O Ba O O Ba O O Ba O O Ba O O Ba O O Ba O O Ba O O Ba O O Ba O O Ba O Mo Si Si Mo Si Si Mo Si Si Mo Si Si Mo Si Si Mo Si Si Mo Si Si Mo Si Si Mo Si Si Mo Si Si Mo Si Si Mo Si Si Mo Si Si Mo Si Si Mo Si Si Mo Si Si Mo Si Si Mo Si Si Mo Si Si Mo Si Si Mo Si Si Mo Si Si Mo Si Si Mo Si Si Mo Si Si Mo Si Si Mo Si Si Mo Si Si Mo Si Si Mo Si Si", "substrate_atoms": 108, "positions_from_the_learned_potential_A": [[-3.79, -3.8, 6.92], [-5.69, -5.7, 7.68], [-7.59, -7.59, 8.41], [-5.69, -5.68, 10.31], [-7.58, -7.59, 11.06], [-5.69, -5.69, 11.79], [-3.79, -3.79, 13.71], [-5.69, -5.69, 14.45], [-7.58, -7.58, 15.2], [-5.69, -5.69, 17.12], [-7.58, -7.58, 17.86], [-5.69, -5.69, 18.61], [-3.79, -3.79, 20.52], [-5.69, -5.68, 21.22], [-7.51, -7.56, 22.0], [-5.74, -5.67, 24.0], [-7.57, -7.62, 24.61], [-5.55, -5.8, 25.51], [-3.79, -0.01, 6.92], [-5.69, -1.91, 7.68], [-7.59, -3.8, 8.41], [-5.69, -1.89, 10.31], [-7.58, -3.8, 11.06], [-5.69, -1.9, 11.79], [-3.79, -0.0, 13.71], [-5.69, -1.9, 14.45], [-7.58, -3.79, 15.2], [-5.69, -1.9, 17.12], [-7.58, -3.79, 17.86], [-5.69, -1.9, 18.61], [-3.79, -0.0, 20.52], [-5.69, -1.89, 21.23], [-7.59, -3.76, 22.01], [-5.74, -1.82, 23.94], [-7.53, -3.84, 24.65], [-5.71, -1.92, 25.46], [-7.58, -3.8, 6.92], [-1.9, -5.7, 7.68], [-3.8, -7.59, 8.41], [-1.9, -5.68, 10.31], [-3.79, -7.59, 11.06], [-9.48, -5.69, 11.79], [-7.58, -3.79, 13.71], [-1.9, -5.69, 14.45], [-3.79, -7.58, 15.2], [-1.9, -5.69, 17.12], [-3.79, -7.58, 17.86], [-9.48, -5.69, 18.61], [-7.58, -3.79, 20.52], [-9.46, -5.71, 21.23], [-3.84, -7.56, 22.0], [-9.42, -5.71, 23.9], [-3.69, -7.6, 24.52], [-9.45, -5.8, 25.41], [-0.0, -0.01, 6.92], [-1.9, -1.91, 7.68], [-3.8, -3.8, 8.41], [-1.9, -1.89, 10.31], [-3.79, -3.8, 11.06], [-1.9, -1.9, 11.79], [-0.0, -0.0, 13.71], [-1.9, -1.9, 14.45], [-3.79, -3.79, 15.2], [-1.9, -1.9, 17.12], [-3.79, -3.79, 17.86], [-1.9, -1.9, 18.61], [-0.0, -0.0, 20.52], [-1.9, -1.91, 21.18], [-3.78, -3.77, 22.01], [-1.93, -1.79, 24.69], [-3.86, -3.87, 24.63], [-1.93, -2.78, 25.8], [-3.79, -7.59, 6.92], [-5.69, -9.49, 7.68], [-3.8, -0.01, 8.41], [-5.69, -9.47, 10.31], [-3.79, -0.01, 11.06], [-5.69, -9.48, 11.79], [-3.79, -7.58, 13.71], [-5.69, -9.48, 14.45], [-7.58, -11.37, 15.2], [-5.69, -9.48, 17.12], [-3.79, 0.0, 17.86], [-5.69, -9.48, 18.61], [-3.79, -7.58, 20.52], [-5.69, -9.48, 21.2], [-3.73, -0.05, 22.01], [-5.81, -9.63, 24.18], [-7.79, -11.3, 24.63], [-5.37, -9.27, 25.6], [-7.58, -7.59, 6.92], [-9.48, -9.49, 7.68], [-0.01, -0.01, 8.41], [-9.48, -9.47, 10.31], [-0.0, -0.01, 11.06], [-9.48, -9.48, 11.79], [-7.58, -7.58, 13.71], [-9.48, -9.48, 14.45], [-11.37, -11.37, 15.2], [-9.48, -9.48, 17.12], [0.0, 0.0, 17.86], [-9.48, -9.48, 18.61], [-7.58, -7.58, 20.52], [-9.47, -9.47, 21.35], [-0.07, -0.03, 22.01], [-9.45, -9.4, 23.93], [-11.32, -11.25, 24.62], [-9.61, -10.27, 26.64], [-5.79, -2.85, 39.08], [-8.35, -2.85, 39.16], [-3.23, -2.84, 39.16], [-5.79, -5.12, 36.88], [-4.53, -2.85, 36.91], [-7.05, -2.85, 36.91], [-5.79, -2.85, 34.64], [-8.32, -2.85, 34.64], [-3.26, -2.85, 34.64], [-5.79, -5.13, 32.39], [-4.53, -2.85, 32.4], [-7.05, -2.85, 32.4], [-5.79, -2.87, 30.17], [-8.33, -2.85, 30.12], [-3.26, -2.85, 30.13], [-5.79, -5.1, 27.9], [-4.55, -2.84, 27.94], [-7.02, -2.84, 27.95], [-2.0, -0.57, 39.08], [-4.56, -0.57, 39.16], [-7.02, -0.57, 39.16], [-2.0, -2.85, 36.88], [-0.74, -0.57, 36.91], [-3.26, -0.57, 36.91], [-2.0, -0.57, 34.64], [-4.53, -0.58, 34.64], [-7.05, -0.57, 34.64], [-2.0, -2.84, 32.38], [-0.74, -0.57, 32.38], [-3.26, -0.57, 32.38], [-2.0, -0.57, 30.11], [-4.54, -0.59, 30.09], [-7.04, -0.59, 30.09], [-2.0, -2.8, 27.87], [-0.76, -0.55, 27.89], [-3.25, -0.55, 27.88], [-9.58, -9.67, 39.08], [-4.56, -9.67, 39.16], [-7.02, -9.67, 39.16], [-5.79, -0.57, 36.88], [-8.32, -9.67, 36.91], [-3.26, -9.67, 36.91], [-9.58, -9.67, 34.64], [-4.53, -9.67, 34.64], [-7.05, -9.67, 34.64], [-5.79, -0.57, 32.37], [-8.32, -9.67, 32.38], [-3.26, -9.67, 32.38], [-9.58, -9.68, 30.08], [-4.55, -9.67, 30.08], [-7.04, -9.67, 30.08], [-5.79, -0.63, 27.93], [-8.34, -9.57, 27.78], [-3.24, -9.57, 27.82], [-5.79, -7.39, 39.08], [-8.35, -7.4, 39.16], [-3.23, -7.39, 39.16], [-5.79, -9.67, 36.88], [-4.53, -7.4, 36.91], [-7.05, -7.4, 36.91], [-5.79, -7.4, 34.64], [-8.32, -7.4, 34.64], [-3.26, -7.39, 34.64], [-5.79, -9.67, 32.36], [-4.53, -7.4, 32.39], [-7.05, -7.4, 32.39], [-5.79, -7.4, 30.13], [-8.33, -7.38, 30.13], [-3.26, -7.38, 30.13], [-5.79, -9.64, 27.76], [-4.53, -7.34, 27.92], [-7.05, -7.34, 27.93], [-2.0, -5.12, 39.08], [-4.56, -5.12, 39.16], [-7.02, -5.12, 39.16], [-9.58, -7.4, 36.88], [-8.32, -5.12, 36.91], [-3.26, -5.12, 36.91], [-2.0, -5.12, 34.64], [-4.53, -5.12, 34.64], [-7.05, -5.12, 34.64], [-9.58, -7.41, 32.37], [-8.32, -5.12, 32.4], [-3.26, -5.12, 32.39], [-2.0, -5.1, 30.16], [-4.54, -5.11, 30.11], [-7.04, -5.11, 30.12], [-9.58, -7.32, 27.98], [-8.35, -5.09, 27.9], [-3.24, -5.09, 27.91]], "relaxed_positions_A": [[-3.79, -3.8, 6.92], [-5.69, -5.7, 7.68], [-7.59, -7.59, 8.41], [-5.69, -5.68, 10.31], [-7.58, -7.59, 11.06], [-5.69, -5.69, 11.79], [-3.79, -3.79, 13.71], [-5.69, -5.69, 14.45], [-7.58, -7.58, 15.2], [-5.69, -5.69, 17.12], [-7.58, -7.58, 17.86], [-5.69, -5.69, 18.61], [-3.79, -3.79, 20.52], [-5.68, -5.68, 21.24], [-7.52, -7.57, 22.0], [-5.71, -5.68, 23.85], [-7.54, -7.59, 24.6], [-5.61, -5.76, 25.35], [-3.79, -0.01, 6.92], [-5.69, -1.91, 7.68], [-7.59, -3.8, 8.41], [-5.69, -1.89, 10.31], [-7.58, -3.8, 11.06], [-5.69, -1.9, 11.79], [-3.79, 0.0, 13.71], [-5.69, -1.9, 14.45], [-7.58, -3.79, 15.2], [-5.69, -1.9, 17.12], [-7.58, -3.79, 17.86], [-5.69, -1.9, 18.61], [-3.79, 0.0, 20.52], [-5.69, -1.88, 21.27], [-7.61, -3.74, 22.0], [-5.71, -1.8, 23.92], [-7.52, -3.84, 24.63], [-5.7, -1.98, 25.42], [-7.58, -3.8, 6.92], [-1.9, -5.7, 7.68], [-3.8, -7.59, 8.41], [-1.9, -5.68, 10.31], [-3.79, -7.59, 11.06], [-9.48, -5.69, 11.79], [-7.58, -3.79, 13.71], [-1.9, -5.69, 14.45], [-3.79, -7.58, 15.2], [-1.9, -5.69, 17.12], [-3.79, -7.58, 17.86], [-9.48, -5.69, 18.61], [-7.58, -3.79, 20.52], [-9.46, -5.7, 21.25], [-3.83, -7.57, 21.99], [-9.4, -5.67, 23.85], [-3.67, -7.55, 24.53], [-9.45, -5.73, 25.34], [-0.0, -0.01, 6.92], [-1.9, -1.91, 7.68], [-3.8, -3.8, 8.41], [-1.9, -1.89, 10.31], [-3.79, -3.8, 11.06], [-1.9, -1.9, 11.79], [0.0, 0.0, 13.71], [-1.9, -1.9, 14.45], [-3.79, -3.79, 15.2], [-1.9, -1.9, 17.12], [-3.79, -3.79, 17.86], [-1.9, -1.9, 18.61], [0.0, 0.0, 20.52], [-1.9, -1.9, 21.2], [-3.76, -3.76, 22.0], [-1.9, -1.79, 24.76], [-3.86, -3.86, 24.61], [-1.93, -2.8, 25.85], [-3.79, -7.59, 6.92], [-5.69, -9.49, 7.68], [-3.8, -0.01, 8.41], [-5.69, -9.47, 10.31], [-3.79, -0.01, 11.06], [-5.69, -9.48, 11.79], [-3.79, -7.58, 13.71], [-5.69, -9.48, 14.45], [-7.58, -11.37, 15.2], [-5.69, -9.48, 17.12], [-3.79, 0.0, 17.86], [-5.69, -9.48, 18.61], [-3.79, -7.58, 20.52], [-5.68, -9.47, 21.25], [-3.73, -0.05, 22.01], [-5.79, -9.62, 24.08], [-7.77, -11.28, 24.68], [-5.4, -9.23, 25.49], [-7.58, -7.59, 6.92], [-9.48, -9.49, 7.68], [-0.01, -0.01, 8.41], [-9.48, -9.47, 10.31], [-0.0, -0.01, 11.06], [-9.48, -9.48, 11.79], [-7.58, -7.58, 13.71], [-9.48, -9.48, 14.45], [-11.37, -11.37, 15.2], [-9.48, -9.48, 17.12], [0.0, 0.0, 17.86], [-9.48, -9.48, 18.61], [-7.58, -7.58, 20.52], [-9.46, -9.47, 21.38], [-0.06, -0.04, 22.01], [-9.45, -9.42, 23.96], [-11.31, -11.23, 24.65], [-9.63, -10.36, 26.75], [-5.82, -2.85, 39.23], [-8.38, -2.85, 39.31], [-3.27, -2.85, 39.32], [-5.82, -5.13, 37.03], [-4.57, -2.85, 37.07], [-7.08, -2.85, 37.07], [-5.82, -2.85, 34.79], [-8.36, -2.85, 34.79], [-3.29, -2.85, 34.79], [-5.82, -5.13, 32.53], [-4.57, -2.85, 32.54], [-7.08, -2.85, 32.54], [-5.82, -2.88, 30.32], [-8.37, -2.86, 30.26], [-3.28, -2.86, 30.26], [-5.82, -5.09, 28.05], [-4.6, -2.88, 28.11], [-7.04, -2.88, 28.12], [-2.03, -0.57, 39.23], [-4.59, -0.58, 39.31], [-7.06, -0.57, 39.32], [-2.03, -2.85, 37.03], [-0.78, -0.58, 37.07], [-3.29, -0.58, 37.07], [-2.03, -0.58, 34.79], [-4.57, -0.58, 34.79], [-7.08, -0.58, 34.79], [-2.03, -2.84, 32.53], [-0.78, -0.58, 32.52], [-3.29, -0.57, 32.52], [-2.03, -0.58, 30.23], [-4.58, -0.59, 30.22], [-7.07, -0.59, 30.22], [-2.03, -2.82, 27.93], [-0.81, -0.54, 27.99], [-3.27, -0.55, 28.0], [-9.61, -9.67, 39.23], [-4.59, -9.67, 39.31], [-7.06, -9.67, 39.32], [-5.82, -0.58, 37.03], [-8.36, -9.67, 37.07], [-3.29, -9.67, 37.07], [-9.61, -9.68, 34.79], [-4.57, -9.68, 34.79], [-7.08, -9.67, 34.79], [-5.82, -0.57, 32.51], [-8.36, -9.68, 32.5], [-3.29, -9.68, 32.5], [-9.62, -9.7, 30.19], [-4.58, -9.68, 30.2], [-7.08, -9.68, 30.18], [-5.83, -0.72, 28.01], [-8.38, -9.52, 27.83], [-3.27, -9.53, 27.88], [-5.82, -7.4, 39.23], [-8.38, -7.4, 39.31], [-3.27, -7.4, 39.32], [-5.82, -9.68, 37.03], [-4.57, -7.4, 37.07], [-7.08, -7.4, 37.07], [-5.82, -7.4, 34.79], [-8.36, -7.4, 34.79], [-3.29, -7.4, 34.79], [-5.82, -9.68, 32.5], [-4.57, -7.41, 32.53], [-7.08, -7.41, 32.52], [-5.82, -7.41, 30.26], [-8.37, -7.4, 30.25], [-3.29, -7.4, 30.24], [-5.84, -9.66, 27.93], [-4.58, -7.34, 27.99], [-7.07, -7.34, 28.02], [-2.03, -5.12, 39.23], [-4.59, -5.13, 39.31], [-7.06, -5.12, 39.32], [-9.61, -7.4, 37.03], [-8.36, -5.13, 37.07], [-3.29, -5.13, 37.07], [-2.03, -5.13, 34.79], [-4.57, -5.13, 34.79], [-7.08, -5.12, 34.79], [-9.61, -7.41, 32.51], [-8.36, -5.13, 32.53], [-3.29, -5.12, 32.53], [-2.03, -5.09, 30.28], [-4.57, -5.13, 30.25], [-7.07, -5.13, 30.25], [-9.62, -7.33, 28.1], [-8.4, -5.12, 27.99], [-3.25, -5.12, 27.99]], "largest_force_eV_per_A": 0.072}, "notes_on_the_results": {"warnings": ["The joined cell has rearranged, moving an atom of O in BaO₂ by 1.6 Å, and another search could end elsewhere.", "The crystals have begun to react or mix, and the values include that. These atoms have lost at least half of their shortest bonds to their own crystal, and are bonded to the other: 1 O of BaO₂ (from O to Si)."]}, "run_times": ["structure search with the learned potential PET-MAD and D3 (198 atoms): 477 s on 16 vCPUs (AMD EPYC).", "r²SCAN+rVV10 potentials and edges of a bulk crystal in our DFT code (3 atoms): 4 s on 16 vCPUs (Intel Xeon).", "HSE06 band edges of a bulk crystal in our DFT code (3 atoms): 8 s on 16 vCPUs (AMD EPYC).", "r²SCAN+rVV10 relaxation of a slab in our DFT code, 3 runs (90 to 198 atoms): 60 to 554 s each on 16 vCPUs (AMD EPYC, Intel Xeon).", "r²SCAN+rVV10 single point of a slab in our DFT code (198 atoms): 305 s on 60 vCPUs (AMD EPYC).", "r²SCAN+rVV10 single point of a slab in our DFT code, 2 runs (90 to 108 atoms): 91 to 133 s each on 16 vCPUs (AMD EPYC)."]}